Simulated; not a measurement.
{"formula": "NaAcCr2O8", "space_group": "I-4m2", "property": "band gap", "method": {"name": "HSE06, without phonons or spin–orbit coupling, but for the values that name the coupling", "program": "dft", "known_error": "We have no test on chromates, and in our tests on 35 oxides of other early transition metals with wide gaps, HSE06 lay 1.0 eV above the measured edge of absorption on average."}, "notes": ["The chromate ion also absorbs light below this gap, by an excitation within the ion, so the gap is no edge of absorption.", "The change that spin–orbit coupling makes to the gap is from HSE06 made self-consistent with it."], "structure": {"cell": {"a": 7.496, "c": 6.571}, "sites": [["Na", "2a", 0, 0, 0], ["Cr", "2b", 0, 0, 0.5], ["Cr", "2c", 0, 0.5, 0.25], ["Ac", "2d", 0, 0.5, 0.75], ["O", "8i", 0.175, 0, 0.3508], ["O", "8i", 0.3269, 0, 0.9035]], "relaxed_in": "r²SCAN", "starting_structure": "a guess, made by putting other elements into another crystal's structure, and relaxing or resizing it with learned potentials"}, "values": {"band_gap_eV": 3.83, "gap_type": "direct", "valence_top_at": "Γ", "conduction_bottom_at": "Γ", "least_direct_gap_eV": 3.83, "band_gap_with_spin_orbit_eV": 3.83, "least_direct_gap_with_spin_orbit_eV": 3.83}, "ground_state": {"method": "r²SCAN", "program": "dft", "energy_above_hull_meV_per_atom": 0, "band_gap_eV": 2.74, "band_gap_with_spin_orbit_eV": 2.74, "magnetic_order": "none"}, "run_times": {"this_property": ["HSE06 single point with band energies (12 atoms, 45 k-points, bands at 4 k-points): 13 s on 16 vCPUs (AMD EPYC).", "HSE06 single point (12 atoms, 3×3×3 k-mesh): 12 s on 16 vCPUs (Intel Xeon).", "HSE06+SOC single point (12 atoms, 3×3×3 k-mesh): 1.7 min on 32 vCPUs (Intel Xeon).", "Together these used 60 vCPU-minutes."]}}